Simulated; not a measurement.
{"material": "C2/c Y₂SiO₅(20-1) on Cmcm CaSO₄(001)", "family": "junctions of semiconductors and insulators", "design": {"substrate": "CaSO4", "film": "Y2SiO5", "fit": 1}, "method": "One abrupt interface between two stoichiometric slabs in vacuum, at 0 K, with the film strained to the substrate. Indices are on the axes of each space group's standard setting. Each crystal was relaxed beforehand in r²SCAN+rVV10 in VASP. The learned potential PET-MAD ranked its faces and endings, and with D3 chose the arrangement, and but for magnetic metals and some other magnets set the film's thinning and inner displacements and each slab's far face, which DFT holds as they are. r²SCAN+rVV10 in our DFT code (PAW, 480 eV, dipole correction) relaxed up to 6 Å on each side of the interface, and the same atoms of each slab alone, for up to three pairs of endings. The values are those of the pair with the highest work of separation less the cost of its two cuts, which is the potential's less what the bare slabs gain in DFT. Band edges are those of the unstrained bulk crystals in HSE06, plus any spin–orbit shift from r²SCAN in VASP, lined up by the atoms' potentials in each slab's middle, and followed to the interface along any field there.", "check_against_measurements": {"summary": "The valence offsets were compared with published measurements on 103 pairs, whatever face was measured, and the conduction offsets on 40, many of them derived from measured gaps. They were 0.91 and 0.93 eV off (root mean square). Half of the valence offsets were within 0.38 eV, but 19 missed by over 1 eV, and the worst by 3.9 eV. Sorted afterwards, those with a face that is said to be made neutral by a partly filled plane, or with a warning of a field, did no better than predicting no change, and those with a gap of over 6 eV were about 1.2 eV off. The work and the dipole are unchecked. About a fifth of the library was added after this comparison: most of its magnets, ordered alloys and semimetals, every crystal of over 24 atoms, and those with Pr, Nd or a noble gas.", "properties": {"valence offset": {"bar": "missed, with a mean error in a change of 0.92 eV, against a bar of 0.35 and 1.76 for predicting no change", "least_change_taken_as_resolved": "0.95 eV"}, "conduction offset": {"bar": "missed, with a mean error in a change of 0.70 eV, against a bar of 0.35 and 1.42 for predicting no change", "least_change_taken_as_resolved": "0.95 eV"}}}, "known_limit": "Our DFT code often warns that a k-mesh, which is shifted off Γ, lacks the crystal's symmetry. For 107 bulk crystals with that warning, the HSE06 gaps were within 0.1 eV of VASP's. Its effect on the slabs is untested.", "warnings": ["Only those faces of Y₂SiO₅ that have small cells were tried, so it may have one of lower energy.", "Nothing tests how far the two crystals would react in time, or whether this interface could be grown. Other faces, endings or oxygen contents can give very different values."], "caution": "Some of these results are doubtful; see the notes after them.", "substrate": {"formula": "CaSO4", "space_group": "Cmcm", "lattice_lengths_A": [6.945, 6.18, 6.971], "face": "(001)", "cells_in_the_ending": 1, "outer_planes_before_relaxing": "O, CaSO₂ at 1.2 Å, O at 2.4 Å", "on_the_relaxed_bare_face": "each element's outermost atom lies at a depth of 0.0 Å for O, 1.1 Å for S and 1.2 Å for Ca", "hse06_gap_eV": 8.22, "r2scan_rvv10_gap_without_spin_orbit_coupling_eV": 6.95, "spin_orbit_coupling_included": false, "bare_ionisation_energy_eV": 8.57, "bare_electron_affinity_eV": 0.36}, "film": {"formula": "Y2SiO5", "space_group": "C2/c", "lattice_lengths_A": [14.412, 6.704, 10.377], "face": "(20-1)", "cells_in_the_ending": 1, "outer_planes_before_relaxing": "O, YO at 1.0 Å, YSiO₂ at 1.5 Å, O at 1.6 Å", "on_the_relaxed_bare_face": "each element's outermost atom lies at a depth of 0.0 Å for O, 0.8 Å for Y and 1.1 Å for Si", "note": "The lattice lengths are the unstrained crystal's, and the bare levels the strained film's.", "hse06_gap_eV": 6.56, "r2scan_rvv10_gap_without_spin_orbit_coupling_eV": 5.42, "spin_orbit_coupling_included": true, "bare_ionisation_energy_eV": 7.31, "bare_electron_affinity_eV": 0.75}, "fit": "1 cell of Y₂SiO₅(20-1) on 3 of CaSO₄(001), with [010] along [100], in 64.4 Å² and 204 atoms; the film is strained by +3.7% and +3.6% in the plane and −2.3% along its normal", "values": {"valence_offset_eV": 0.85, "conduction_offset_eV": -0.8, "work_of_separation_J_per_m2": 1.09, "shortest_distance_across_A": 2.23, "interface_dipole_eV": -0.41, "alignment": "straddling (type I), with the lower conduction edge in Y₂SiO₅ and the higher valence edge in Y₂SiO₅"}, "standard_errors": {}, "definitions": {"valence_offset_eV": "The film's valence edge less the substrate's.", "conduction_offset_eV": "The film's conduction edge less the substrate's.", "work_of_separation_J_per_m2": "The energy to part the interface into two relaxed slabs, with the film still strained.", "shortest_distance_across_A": "The shortest distance between an atom of the substrate and one of the film.", "interface_dipole_eV": "How far joining raises the film's levels against the substrate's, from where a common vacuum level puts them."}, "search": ["the learned potential PET-MAD, with D3's dispersion, relaxed 32 placings, and has a work of separation of 1.13 J/m² for this one", "CaSO₄ ends, before relaxing and in one cell of its face, in O, CaSO₂ at 1.2 Å, O at 2.4 Å", "Y₂SiO₅ ends, before relaxing and in one cell of its face, in O, YO at 1.0 Å, YSiO₂ at 1.5 Å, O at 1.6 Å"], "other_endings": [], "bonding": "shortest distance across 2.23 Å (Y–O, the film's atom first); contacts within 1.17 times their covalent radii and 0.7 Å of both atoms' shortest: Y–O 4.7 per nm² at 2.23–2.64 Å, O–Ca 3.1 per nm² at 2.28–2.32 Å", "structure": {"cell_A": [[5.188, 4.617, 0.0], [-8.757, 4.617, 0.0], [0.0, 0.0, 53.76]], "symbols": "O Ca S O O O O Ca S O O O O Ca S O O O O Ca S O O O O Ca S O O O O Ca S O O O O Ca S O O O O Ca S O O O O Ca S O O O O Ca S O O O O Ca S O O O O Ca S O O O O Ca S O O O O Ca S O O O O Ca S O O O O Ca S O O O O Ca S O O O O Ca S O O O O O Y O Si Y O O O O Y Si O Y O O O O Y O Si Y O O O O Y Si O Y O O O O Y O Si Y O O O O Y Si O Y O O O O Y O Si Y O O O O Y Si O Y O O O O Y O Si Y O O O O Y Si O Y O O O O Y O Si Y O O O O Y Si O Y O O", "substrate_atoms": 108, "positions_from_the_learned_potential_A": [[-0.25, 5.49, 6.56], [-2.97, 8.55, 7.78], [-0.86, 6.18, 7.69], [-2.35, 6.07, 7.68], [-0.58, 7.65, 7.67], [-0.32, 5.58, 8.94], [-2.72, 8.28, 10.05], [-0.07, 5.3, 11.23], [-2.13, 7.62, 11.24], [-5.85, 3.14, 11.24], [-2.44, 6.17, 11.24], [-2.73, 8.29, 12.42], [-0.3, 5.56, 13.54], [-2.95, 8.54, 14.72], [-0.89, 6.22, 14.72], [-2.36, 6.09, 14.72], [-5.77, 3.05, 14.72], [-0.3, 5.56, 15.9], [-2.73, 8.29, 17.03], [-0.07, 5.31, 18.21], [-2.14, 7.63, 18.21], [-5.86, 3.15, 18.21], [-2.45, 6.19, 18.21], [-2.73, 8.29, 19.39], [-0.3, 5.56, 20.51], [-2.96, 8.56, 21.66], [-0.88, 6.22, 21.7], [-2.35, 6.09, 21.71], [-5.76, 3.05, 21.71], [-0.28, 5.55, 22.89], [-2.73, 8.23, 23.96], [0.01, 5.31, 25.2], [-2.04, 7.65, 25.11], [-5.77, 3.25, 25.1], [-2.27, 6.2, 25.21], [-2.64, 8.31, 26.31], [-4.9, 5.49, 6.56], [1.14, 3.93, 7.78], [-5.51, 6.18, 7.69], [-7.0, 6.07, 7.68], [-5.23, 7.65, 7.67], [-4.97, 5.58, 8.94], [1.39, 3.66, 10.05], [-4.72, 5.3, 11.23], [1.98, 3.0, 11.24], [3.45, 3.14, 11.24], [1.67, 1.56, 11.24], [1.38, 3.67, 12.42], [-4.95, 5.56, 13.54], [1.15, 3.93, 14.72], [-5.54, 6.22, 14.72], [-7.01, 6.09, 14.72], [-5.23, 7.67, 14.72], [-4.95, 5.56, 15.9], [1.38, 3.67, 17.03], [-4.72, 5.31, 18.21], [1.97, 3.01, 18.21], [3.44, 3.15, 18.21], [1.66, 1.57, 18.21], [1.38, 3.67, 19.39], [-4.95, 5.56, 20.51], [1.16, 3.92, 21.72], [-5.54, 6.24, 21.7], [-7.01, 6.1, 21.69], [-5.24, 7.69, 21.67], [-4.96, 5.62, 22.9], [1.5, 3.61, 24.15], [-4.56, 5.38, 25.31], [1.95, 2.96, 25.4], [3.41, 3.14, 25.56], [-7.07, 6.12, 25.4], [1.2, 3.59, 26.52], [-0.79, 0.87, 6.56], [-3.51, 3.93, 7.78], [-1.4, 1.57, 7.69], [2.3, 6.07, 7.68], [-1.12, 3.03, 7.67], [-0.86, 0.96, 8.94], [-3.26, 3.66, 10.05], [-0.61, 0.69, 11.23], [-2.67, 3.0, 11.24], [-1.2, 3.14, 11.24], [2.21, 6.17, 11.24], [-3.27, 3.67, 12.42], [-0.84, 0.95, 13.54], [-3.49, 3.93, 14.72], [-1.43, 1.61, 14.72], [2.29, 6.09, 14.72], [-1.12, 3.05, 14.72], [-0.84, 0.95, 15.9], [-3.27, 3.67, 17.03], [-0.61, 0.69, 18.21], [-2.68, 3.01, 18.21], [-1.21, 3.15, 18.21], [2.2, 6.19, 18.21], [-3.27, 3.67, 19.39], [-0.84, 0.95, 20.51], [-3.52, 3.95, 21.61], [-1.43, 1.6, 21.7], [2.29, 6.08, 21.7], [-1.11, 3.04, 21.71], [-0.84, 0.92, 22.88], [-3.21, 3.81, 23.83], [-0.69, 0.69, 25.23], [-2.58, 3.04, 24.9], [-1.12, 3.11, 24.84], [-3.01, 1.63, 24.86], [-3.05, 3.7, 26.14], [-1.2, 5.78, 47.2], [1.95, 2.95, 46.74], [0.8, 1.08, 46.31], [-0.75, 2.79, 46.36], [-2.18, 6.34, 46.06], [0.51, 4.64, 46.19], [-3.43, 2.03, 45.97], [-2.83, 7.86, 46.27], [4.0, 5.19, 45.34], [-1.1, 6.37, 44.78], [-4.97, 3.63, 45.31], [-1.89, 2.07, 45.42], [-3.45, 5.41, 45.5], [-5.16, 7.58, 45.28], [-6.33, 5.48, 44.94], [1.64, 4.09, 44.29], [-1.84, 2.84, 43.98], [-4.7, 3.93, 43.28], [-2.46, 4.93, 43.17], [-4.59, 6.94, 43.04], [1.2, 4.19, 42.73], [-6.36, 5.49, 42.68], [-8.49, 4.65, 42.53], [-0.22, 4.95, 42.49], [-2.13, 6.9, 42.1], [1.06, 2.66, 42.17], [-1.11, 1.85, 42.04], [-3.54, 7.73, 42.03], [2.26, 5.05, 41.79], [0.24, 7.05, 41.67], [-2.74, 3.45, 41.45], [-5.81, 4.42, 40.8], [-4.16, 7.81, 40.52], [-1.21, 1.72, 39.87], [2.71, 4.27, 39.64], [0.97, 6.52, 39.52], [-5.81, 5.05, 39.3], [-2.6, 3.53, 39.27], [-1.54, 5.59, 39.15], [-6.44, 6.56, 39.21], [0.62, 4.09, 38.65], [-4.28, 5.06, 38.72], [-3.22, 7.12, 38.59], [-0.01, 5.6, 38.56], [-6.79, 4.13, 38.34], [0.22, 1.76, 38.22], [4.14, 4.31, 37.99], [-1.66, 2.83, 37.34], [-0.02, 6.22, 37.06], [-3.08, 7.19, 36.41], [-6.07, 3.6, 36.18], [0.67, 0.97, 36.07], [-2.29, 2.92, 35.84], [4.05, 4.18, 35.82], [1.87, 3.36, 35.7], [-3.7, 3.74, 35.76], [-5.65, 5.64, 35.19], [-2.47, 1.4, 35.25], [0.55, 5.2, 35.13], [1.69, 1.85, 35.11], [-1.26, 3.79, 34.88], [-3.28, 5.79, 34.76], [-1.08, 6.81, 34.53], [-4.14, 7.78, 33.88], [1.07, 1.93, 33.6], [0.45, 5.07, 32.95], [-0.81, 3.01, 32.72], [-2.56, 5.26, 32.6], [-4.09, 8.39, 32.37], [-0.9, 6.86, 32.35], [-5.09, 4.36, 32.31], [-1.2, 0.64, 32.35], [-2.99, 2.78, 32.02], [-2.54, 8.44, 31.87], [-6.7, 5.89, 31.72], [-3.56, 4.28, 31.74], [-5.01, 7.42, 31.39], [1.97, 5.14, 31.3], [0.7, 3.07, 31.09], [0.06, 6.04, 30.43], [-3.61, 4.68, 30.16], [-6.61, 5.94, 29.47], [-4.37, 6.75, 29.22], [2.35, 4.24, 29.05], [-0.7, 6.03, 28.99], [0.55, 2.88, 28.96], [-1.74, 1.89, 29.66], [-2.1, 6.87, 29.13], [-3.8, 8.96, 28.74], [-0.95, 4.53, 28.42], [-3.04, 3.45, 28.36], [3.59, 5.24, 28.6], [0.17, 6.99, 27.99], [-6.62, 4.19, 28.19], [-4.67, 5.21, 27.65], [-1.54, 1.46, 27.23]], "relaxed_positions_A": [[-0.25, 5.49, 6.56], [-2.97, 8.55, 7.78], [-0.86, 6.18, 7.69], [-2.35, 6.07, 7.68], [-0.58, 7.65, 7.67], [-0.32, 5.58, 8.94], [-2.72, 8.28, 10.05], [-0.07, 5.3, 11.23], [-2.13, 7.62, 11.24], [-5.85, 3.14, 11.24], [-2.44, 6.17, 11.24], [-2.73, 8.29, 12.42], [-0.3, 5.56, 13.54], [-2.95, 8.54, 14.72], [-0.89, 6.22, 14.72], [-2.36, 6.09, 14.72], [-5.77, 3.05, 14.72], [-0.3, 5.56, 15.9], [-2.73, 8.29, 17.03], [-0.07, 5.31, 18.21], [-2.14, 7.63, 18.21], [-5.86, 3.15, 18.21], [-2.45, 6.19, 18.21], [-2.73, 8.29, 19.39], [-0.3, 5.56, 20.51], [-2.96, 8.56, 21.66], [-0.88, 6.22, 21.71], [-2.35, 6.09, 21.71], [-5.77, 3.05, 21.71], [-0.29, 5.55, 22.89], [-2.76, 8.24, 23.96], [0.01, 5.32, 25.23], [-2.06, 7.66, 25.11], [-5.79, 3.25, 25.07], [-2.29, 6.2, 25.21], [-2.64, 8.32, 26.31], [-4.9, 5.49, 6.56], [1.14, 3.93, 7.78], [-5.51, 6.18, 7.69], [-7.0, 6.07, 7.68], [-5.23, 7.65, 7.67], [-4.97, 5.58, 8.94], [1.39, 3.66, 10.05], [-4.72, 5.3, 11.23], [1.98, 3.0, 11.24], [3.45, 3.14, 11.24], [1.67, 1.56, 11.24], [1.38, 3.67, 12.42], [-4.95, 5.56, 13.54], [1.15, 3.93, 14.72], [-5.54, 6.22, 14.72], [-7.01, 6.09, 14.72], [-5.23, 7.67, 14.72], [-4.95, 5.56, 15.9], [1.38, 3.67, 17.03], [-4.72, 5.31, 18.21], [1.97, 3.01, 18.21], [3.44, 3.15, 18.21], [1.66, 1.57, 18.21], [1.38, 3.67, 19.39], [-4.95, 5.56, 20.51], [1.16, 3.92, 21.73], [-5.54, 6.24, 21.7], [-7.02, 6.1, 21.69], [-5.24, 7.69, 21.66], [-4.96, 5.62, 22.9], [1.48, 3.63, 24.14], [-4.58, 5.37, 25.31], [1.94, 2.97, 25.38], [3.41, 3.15, 25.54], [-7.08, 6.13, 25.37], [1.2, 3.59, 26.51], [-0.79, 0.87, 6.56], [-3.51, 3.93, 7.78], [-1.4, 1.57, 7.69], [2.3, 6.07, 7.68], [-1.12, 3.03, 7.67], [-0.86, 0.96, 8.94], [-3.26, 3.66, 10.05], [-0.61, 0.69, 11.23], [-2.67, 3.0, 11.24], [-1.2, 3.14, 11.24], [2.21, 6.17, 11.24], [-3.27, 3.67, 12.42], [-0.84, 0.95, 13.54], [-3.49, 3.93, 14.72], [-1.43, 1.61, 14.72], [2.29, 6.09, 14.72], [-1.12, 3.05, 14.72], [-0.84, 0.95, 15.9], [-3.27, 3.67, 17.03], [-0.61, 0.69, 18.21], [-2.68, 3.01, 18.21], [-1.21, 3.15, 18.21], [2.2, 6.19, 18.21], [-3.27, 3.67, 19.39], [-0.84, 0.95, 20.51], [-3.52, 3.95, 21.62], [-1.43, 1.6, 21.7], [2.29, 6.09, 21.7], [-1.11, 3.05, 21.7], [-0.84, 0.92, 22.87], [-3.22, 3.82, 23.83], [-0.7, 0.7, 25.23], [-2.59, 3.04, 24.9], [-1.13, 3.13, 24.85], [-3.01, 1.63, 24.85], [-3.08, 3.69, 26.14], [-1.22, 5.77, 47.18], [1.94, 2.95, 46.72], [0.78, 1.08, 46.29], [-0.77, 2.79, 46.34], [-2.19, 6.34, 46.04], [0.5, 4.64, 46.17], [-3.44, 2.03, 45.95], [-2.85, 7.86, 46.25], [3.98, 5.19, 45.32], [-1.11, 6.37, 44.76], [-4.99, 3.62, 45.29], [-1.9, 2.07, 45.4], [-3.46, 5.4, 45.48], [-5.18, 7.58, 45.27], [-6.34, 5.48, 44.92], [1.63, 4.08, 44.27], [-1.86, 2.84, 43.96], [-4.71, 3.92, 43.26], [-2.47, 4.93, 43.15], [-4.6, 6.94, 43.02], [1.19, 4.19, 42.71], [-6.37, 5.49, 42.66], [-8.5, 4.65, 42.51], [-0.23, 4.95, 42.47], [-2.14, 6.9, 42.09], [1.04, 2.66, 42.15], [-1.13, 1.85, 42.02], [-3.55, 7.73, 42.01], [2.25, 5.05, 41.77], [0.23, 7.05, 41.66], [-2.76, 3.45, 41.43], [-5.82, 4.42, 40.78], [-4.17, 7.81, 40.5], [-1.22, 1.71, 39.85], [2.7, 4.27, 39.62], [0.95, 6.52, 39.5], [-5.82, 5.05, 39.28], [-2.61, 3.53, 39.25], [-1.55, 5.59, 39.13], [-6.46, 6.56, 39.19], [0.61, 4.08, 38.63], [-4.29, 5.06, 38.7], [-3.23, 7.11, 38.57], [-0.03, 5.6, 38.54], [-6.8, 4.13, 38.32], [0.21, 1.76, 38.2], [4.13, 4.31, 37.97], [-1.68, 2.83, 37.32], [-0.03, 6.22, 37.04], [-3.09, 7.19, 36.39], [-6.08, 3.6, 36.17], [0.66, 0.97, 36.05], [-2.3, 2.91, 35.82], [4.03, 4.18, 35.8], [1.86, 3.36, 35.68], [-3.71, 3.74, 35.74], [-5.66, 5.64, 35.17], [-2.48, 1.4, 35.23], [0.54, 5.2, 35.11], [1.68, 1.85, 35.09], [-1.28, 3.79, 34.86], [-3.3, 5.78, 34.74], [-1.09, 6.8, 34.51], [-4.16, 7.78, 33.86], [1.06, 1.93, 33.58], [0.44, 5.07, 32.93], [-0.83, 3.0, 32.71], [-2.57, 5.25, 32.58], [-4.1, 8.39, 32.36], [-0.91, 6.85, 32.34], [-5.1, 4.35, 32.29], [-1.2, 0.65, 32.32], [-3.0, 2.78, 31.98], [-2.55, 8.44, 31.84], [-6.71, 5.88, 31.72], [-3.58, 4.28, 31.72], [-5.02, 7.43, 31.37], [1.96, 5.14, 31.29], [0.69, 3.07, 31.07], [0.06, 6.04, 30.4], [-3.63, 4.67, 30.14], [-6.61, 5.94, 29.47], [-4.38, 6.75, 29.21], [2.36, 4.24, 29.04], [-0.7, 6.02, 28.97], [0.55, 2.87, 28.96], [-1.74, 1.89, 29.65], [-2.1, 6.86, 29.11], [-3.79, 8.97, 28.73], [-0.96, 4.52, 28.4], [-3.04, 3.44, 28.36], [3.59, 5.24, 28.59], [0.16, 6.98, 27.95], [-6.62, 4.19, 28.2], [-4.69, 5.22, 27.63], [-1.54, 1.45, 27.21]], "largest_force_eV_per_A": 0.056}, "notes_on_the_results": {"warnings": ["In the slab of Y₂SiO₅, the elements' potentials have shifted from the bulk's by amounts that differ by 0.29 eV, and their mean places its edges.", "The joined cell has rearranged, moving an atom of O in Y₂SiO₅ by 1.3 Å, and another search could end elsewhere.", "Alone, the slab of Y₂SiO₅ has rearranged, moving an atom of O by 1.3 Å. Its bare levels are that slab's, and the work is measured against it."]}, "run_times": ["structure search with the learned potential PET-MAD and D3 (204 atoms): 589 s on 16 vCPUs (Intel Xeon).", "r²SCAN+rVV10 potentials and edges of a bulk crystal in our DFT code, 2 runs (12 to 32 atoms): 5 to 22 s each on 16 vCPUs (AMD EPYC, Intel Xeon).", "HSE06 band edges of a bulk crystal in our DFT code (12 atoms): 8 s on 16 vCPUs (AMD EPYC).", "HSE06 band edges of a bulk crystal in our DFT code (32 atoms): 7 s on 60 vCPUs (AMD EPYC).", "r²SCAN+rVV10 relaxation of a slab in our DFT code, 3 runs (96 to 204 atoms): 67 to 990 s each on 16 vCPUs (AMD EPYC).", "r²SCAN+rVV10 single point of a slab in our DFT code, 3 runs (96 to 204 atoms): 39 to 147 s each on 16 vCPUs (AMD EPYC)."]}